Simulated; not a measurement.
{"title": "Sb (adatom) + Si (top layer) → Sb (top layer) + Si (adatom), on Si(001)-2×1, strained by +3.0% in its plane", "sort": "incorporation of an adatom", "process": "epitaxy on Si from the vapour, or its doping, pretreatment or contamination", "equation": "Sb (adatom) + Si (top layer) → Sb (top layer) + Si (adatom)", "surface": "Si(001)-2×1, strained by +3.0% in its plane: rows of dimers, eight to a cell. It is clean.", "series": [{"series": "incorporation of an adatom, as the dopant changes (crystal: Si; face: (001)-2×1; cover: none; strain: strained by +3.0% in its plane)", "what_changes": "the dopant", "here": "Sb"}, {"series": "incorporation of an adatom, as the strain changes (dopant: Sb; crystal: Si; face: (001)-2×1; cover: none)", "what_changes": "the strain", "here": "strained by +3.0% in its plane"}], "method": {"slab": "The slab has 7 atomic layers, and was built, before its strain, at the bulk's r²SCAN+rVV10 lattice constants. Its lowest two layers are held, as is the underside's ending of H. The top's reconstruction and cover were chosen, and weren't tested against others. For this record DFT relaxed all but the 64 held atoms of the slab's 145 (Si₁₁₂SbH₃₂), in a periodic cell of 15.84 by 15.84 Å at 90° (2.51 nm²) that is 22.5 Å high. Any DFT that went into making the slab beforehand, as for its lattice constants, was done in our DFT code, another plane-wave PAW code.", "dft": "Plane-wave PAW DFT in VASP 6.6.1, with a cutoff of 500 eV, the single k-point (0.25, 0.25), Gaussian smearing of 0.02 eV and a dipole correction. The PAW datasets are VASP's H_GW, Sb_GW and Si, whose projectors are applied in real space on slabs. Structures were converged on r²SCAN+rVV10's own forces, to 0.03 eV/Å unless a doubt says otherwise, by our optimiser, in which a learned potential only chooses the next point. Each energy is then a single point from a fresh start, with its total moment held at a whole number. Where a closed shell on a slab had orbitals that polarise easily, or a narrow gap, a start with opposed moments was tried too, and a triplet if that won, if the gap was narrow or, in r²SCAN+rVV10, if one atom had filled and empty levels close together. A molecule with a small gap was tried at other total moments. Other methods began from r²SCAN+rVV10's moments, and on a slab kept an open shell's total. The lowest state is given, and that search can miss a lower one. The values in HSE06-D3(BJ), rev-vdW-DF2 and RPBE are such single points on r²SCAN+rVV10's structures, and not those methods' own minima or saddles. RPBE has no dispersion term, so can put a state that dispersion binds, as it does a large adsorbed molecule, far too high. Short launches in RPBE start each run, seed its spins, and print the charges of r²SCAN+rVV10's orbitals, which they then hold still. Their energies and forces, of which VASP can warn, aren't used.", "search": "Where a state's sites or forms were searched, that was done with the potential PET-MAD (PET-MAD-S 1.6, learned from r²SCAN without spin), with D3(BJ) added. DFT relaxed the lowest few, and its lowest is given, passing over any that were seen to have split or swapped atoms. A lower form may exist."}, "known_errors": ["This sort of energy hasn't been checked against measurements. These checks, and any counts of repeated searches, are from calculations in our DFT code, another code. On our DFT code's structures for 81 cases, VASP's barriers and energies differed from that code's by a mean 0.016 eV in r²SCAN+rVV10 (1.4% of their mean size), by 0.009 eV or less in HSE06-D3(BJ) and RPBE (under 1%), and by 0.031 eV in rev-vdW-DF2 (3%). In the 38 quickest of 64 cases that were repeated whole, r²SCAN+rVV10's values differed by a median 0.013 eV (1%). But three of those searches ended with another path or site, and had values up to fourfold, or 1.5 eV, apart.", "In our DFT code, a finer k-mesh moved barriers and reaction energies by under 0.01 eV on average (under 1%), and by 0.17 eV at most.", "Energies are electronic ones, extrapolated to no smearing, with no zero-point, thermal or entropy terms and no spin–orbit coupling. They hold for this slab and coverage, and the slab's size wasn't varied for this case."], "doubts": ["Some of these results are doubtful; see the notes after them."], "values": [{"quantity": "incorporation energy", "definition": "The change in energy as an adatom of Sb and one Si atom of the top layer swap roles, which is negative where that is favoured. Each adatom is in the lowest place that was found near the site, other than those in which it enters the lattice, which can be lower. No path between the two was calculated.", "eV": {"r²SCAN+rVV10": -0.28, "HSE06-D3(BJ)": -0.25, "rev-vdW-DF2": -0.2, "RPBE": -0.06}, "agreement": "The slab's 3 methods with dispersion agree on the sign, and span 0.08 eV, or 29% of r²SCAN+rVV10's value. RPBE, without dispersion, has the same sign as r²SCAN+rVV10."}], "notes": ["HSE06-D3(BJ)'s exact exchange is on VASP's coarser grid (PRECFOCK = Fast). "], "states": {"about": "All of these are r²SCAN+rVV10's, unless a key names another method. An atom's number is its place in the cell, and a bonded neighbour is any atom within about 1.3 times the sum of the covalent radii, which at a saddle can be a mere contact. An atom's moment is that within its Voronoi cell. A slab's gap and edges are those of the whole thin slab at its k-points, surface states and underside included, so they aren't the material's own. Those points omit Γ, so they can overstate even the slab's gap, and serve only to compare states. The dipole is the whole cell's, and is positive where its positive end is on top. Bader's charges are left out where their basins were doubtful, and on a slab with covalent bonds between like atoms, where their signs can mislead. Hirshfeld's are on another scale, and are usually several times smaller. ", "each": [{"state": "Sb as an adatom", "formula": "Si₁₁₂SbH₃₂", "forms_relaxed_by_dft": 6, "bonded_neighbours_Å": {"Sb145": "Si8 2.58, Si7 2.60", "Si11": "Si12 2.30, Si27 2.38, Si23 2.39"}, "hirshfeld_charges_e": {"Sb145": 0.09, "Si11": -0.09}, "moments_muB": {"cell": 1.0, "Sb145": 0.83, "Si6": 0.5, "Si5": -0.39}, "gap_eV": {"r²SCAN+rVV10": 0.38, "HSE06-D3(BJ)": 0.61}, "band_edges_from_the_vacuum_eV": {"r²SCAN+rVV10": {"highest_filled": -5.02, "lowest_empty": -4.65}, "HSE06-D3(BJ)": {"highest_filled": -5.1, "lowest_empty": -4.49}}, "dipole_e_Å": -0.13, "positions_Å": "Si7 8.65 3.96 14.62; Si8 11.01 3.96 14.65; Si11 8.62 7.92 14.94; Si12 10.84 7.97 14.32; Si23 8.04 6.02 13.61; Si27 8.04 9.82 13.62; Sb145 9.83 3.96 16.94"}, {"state": "Sb in the top layer, and the Si atom that it displaced as an adatom nearby", "formula": "Si₁₁₂SbH₃₂", "forms_relaxed_by_dft": 8, "bonded_neighbours_Å": {"Si145": "Si6 2.37, Si10 2.38, Si22 2.42", "Sb11": "Si12 2.64, Si27 2.65, Si23 2.65"}, "hirshfeld_charges_e": {"Si145": -0.04, "Sb11": 0.08}, "moments_muB": {"cell": 1.0, "Si9": 0.61, "Si5": -0.59, "Si12": 0.55, "Si2": -0.3}, "gap_eV": {"r²SCAN+rVV10": 0.47, "HSE06-D3(BJ)": 0.69}, "band_edges_from_the_vacuum_eV": {"r²SCAN+rVV10": {"highest_filled": -5.07, "lowest_empty": -4.6}, "HSE06-D3(BJ)": {"highest_filled": -5.13, "lowest_empty": -4.44}}, "dipole_e_Å": -0.17, "positions_Å": "Si6 3.10 4.17 14.80; Si10 3.14 7.76 14.78; Sb11 8.58 7.90 15.22; Si12 11.14 7.92 14.54; Si22 3.92 5.95 13.36; Si23 8.01 5.94 13.55; Si27 8.03 9.89 13.57; Si145 4.36 5.95 15.73"}]}, "notes_on_the_results": {"doubts": ["In at least one state a bare dimer is flat, with opposed spins, where the clean face's are buckled. "]}, "run_times": ["relaxations with the learned potential PET-MAD and D3(BJ), 2 runs (145 atoms): 198 to 423 s each on 8 vCPUs (AMD EPYC).", "r²SCAN+rVV10 relaxation in VASP, with the learned potential PET-MAD choosing the steps, 15 runs (145 atoms): 1,531 to 7,387 s each on 32 vCPUs (AMD EPYC, Intel Xeon).", "r²SCAN+rVV10 single point in VASP, after a rough start in RPBE, 14 runs (145 atoms): 1,010 to 3,306 s each on 32 vCPUs (AMD EPYC, Intel Xeon).", "rev-vdW-DF2 single point in VASP, after a rough start in RPBE, 2 runs (145 atoms): 963 to 1,047 s each on 16 vCPUs (AMD EPYC).", "RPBE single point in VASP, after a rough start in RPBE, 2 runs (145 atoms): 713 to 822 s each on 16 vCPUs (AMD EPYC).", "HSE06-D3(BJ) single point in VASP, after a rough start in RPBE, 2 runs (145 atoms): 4,872 to 15,883 s each on 32 vCPUs (AMD EPYC)."]}